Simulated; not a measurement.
{"formula": "Ca2NiSn3", "space_group": "Fmmm", "property": "orbital make-up of the electronic states", "method": {"name": "r²SCAN, with Löwdin's projections of the states", "program": "our DFT code", "known_error": "In our tests on 61 crystals, our DFT code and VASP agreed within 0.05 eV on a centre and 1 point on a share nine times in ten, but another choice of orbitals often changes a share by 10 to 60% of itself, and typically moves a centre by 0.1 eV, or by 0.3 for an early metal's d and 0.7 for a metal's p."}, "notes": ["Our DFT code projects the states on free atoms' orbitals, made orthogonal by Löwdin's method, and our own script averages over energy, so counts and shares are approximate.", "A shell's centre is the mean energy of the middle 80% of its filled states, over all its element's atoms, and its marks are the means around their 10% and 90% points. Its count includes its share of the bonds, so a formally empty shell has one too.", "Energies are from the Fermi level, and states are counted down to −12 eV, or −17 for Sn 5s and Sn 5p. A shell may have gaps between its marks, so its centre is a mean and needn't be a level. Weight in a distant band can pull a mark far out, and the centre too.", "Densities of states are of both spins, and are converged to about 5%, except beside narrow peaks and in dips. Those at the Fermi level are averaged over about 0.1 eV, so beside a steep edge they take in its tail.", "The rest of the states lies in shells that aren't named, such as most elements' outer s, or in no orbital, as between the atoms. Most metals' empty p shells aren't projected on, so their neighbours' counts and shares take in part of that weight.", "The empty d shell of Ca is projected on for the shares, and not for the counts.", "The d shell of Ca is wide enough to take in part of the neighbours' states, so its weight at the Fermi level can be too high.", "These states are calculated without spin–orbit coupling, which would split Sn 5p."], "structure": {"cell": {"a": 9.08, "b": 8.824, "c": 15.766}, "sites": [["Ca", "8f", 0.25, 0.25, 0.25], ["Ca", "8h", 0, 0.2463, 0], ["Ni", "8i", 0, 0, 0.3318], ["Sn", "8i", 0, 0, 0.1772], ["Sn", "16n", 0.2312, 0, 0.4113]], "relaxed_in": "r²SCAN", "starting_structure": "a guess, made by putting other elements into a known structure and scaling its cell"}, "values": {"filled_shells": {"Ni 3d": {"electrons_per_atom": 9.0, "centre_eV": -1.42, "lower_mark_eV": -2.4, "upper_mark_eV": -0.7}, "Sn 5s": {"electrons_per_atom": 1.5, "centre_eV": -7.62, "lower_mark_eV": -9.6, "upper_mark_eV": -3.4}, "Sn 5p": {"electrons_per_atom": 3.3, "centre_eV": -2.5, "lower_mark_eV": -6.0, "upper_mark_eV": -0.5}}, "states_at_the_fermi_level_per_eV_per_atom": 0.45, "mean_states_per_eV_per_atom_in_ranges_from_the_fermi_level": {"−1.5 to 0 eV": 0.98, "−0.3 to 0 eV": 0.55, "0 to 0.3 eV": 0.41, "0 to 1.5 eV": 0.35}, "shares_at_the_fermi_level_percent": {"Sn 5p": 46, "Ca 3d": 23, "Ni 3d": 23, "Sn 5s": 1, "the rest": 6}, "states_at_the_fermi_level_per_eV_per_atom_of_its_element": {"Ca 3d": 0.32, "Ni 3d": 0.63, "Sn 5s": 0.009, "Sn 5p": 0.42}}, "ground_state": {"method": "r²SCAN", "program": "our DFT code", "energy_above_hull_meV_per_atom": 107, "magnetic_order": "none"}, "notes_on_the_results": {"notes": ["Within 1.5 eV of the Fermi level the density of states, per eV and atom and averaged over about 0.1 eV, is highest (1.78) at −1.15 eV. It stays above half of that from −1.78 to −0.93 eV, which reaches beyond those 1.5 eV. Within 1.5 eV of the Fermi level it is lowest (0.30) at +0.50 eV."]}, "run_times": {"this_property": ["Our DFT code, r²SCAN single point with density of states, 2 runs (12 atoms, 6×6×6 k-mesh, 11×11×11 k-mesh for the density of states): 30 to 61 s each on 16 vCPUs.", "Of these, the runs added for the analysis of the shells (methods run: r²SCAN) used 16 vCPU-minutes.", "Of these, the runs added for the analysis of the Fermi level (methods run: r²SCAN) used 8.0 vCPU-minutes.", "A calculation may also rest on runs that weren't added for it."]}}